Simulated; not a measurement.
{"property": "nucleation of a metal on a surface: a small cluster, flat against heaped", "metal": "Sb", "atoms": 5, "substrate": "α-cristobalite SiO₂(101) with 4.9 single silanols per nm²", "series": ["Sb clusters on α-cristobalite SiO₂(101) with 4.9 single silanols per nm², by the number of atoms", "Clusters of 5 atoms on α-cristobalite SiO₂(101) with 4.9 single silanols per nm², by the metal", "Clusters of 5 Sb atoms, by the substrate"], "slab": "The slab was cut from the bulk crystal, with two sheets of tetrahedra. Its lowest layers are held at the bulk's places, and their cut bonds are capped with H. Its top was annealed with the learned potential PET-MAD-S 1.6, and r²SCAN+rVV10 then chose among several forms. Its cell has 112 atoms.", "method": "Plane-wave PAW DFT, with a dipole correction, a 2×2 k-mesh and 0.03 eV of Gaussian smearing, from which the energies are extrapolated to none. r²SCAN+rVV10 (cutoff 570 eV) chose the structures. PBEsol (510 eV) and rev-vdW-DF2 (510 eV) relaxed those again wherever they give a value, with no wider search. All are on r²SCAN+rVV10's lattice. In the DFT code each final energy had a search for lower electronic states with collinear spins, which doesn't try every magnetic order. There is no spin–orbit, zero-point or thermal term, and no vibrations were calculated. The free atom is in each method's lowest state, which needn't be the real atom's.", "search": "The learned potentials PET-MAD-S v1.6.0 and PET-OMat-S v1.0.0 (with D3) and a third one relaxed 570 random, grown and altered starts, and any that split or came within 4.3 Å of its periodic image was dropped. r²SCAN+rVV10 at 450 eV on a 1×1 k-mesh shifted off Γ began to relax 19 of their low structures, and went on with 8, of which 4 had the full settings. A potential also chose some of the relaxations' steps, but every structure here ends on DFT's own forces (at most 0.06 eV/Å, or 0.08 in the other relaxed methods).", "definitions": "A cluster is heaped if an atom sits on top of others, or stands over 1.2 Å above one and clearly further from the slab, so an upright one counts. Any other is called flat, and can be tilted, puckered or even three-dimensional. Either may be a saddle. One under which a bond of the slab has parted counts apart, as reacted. Reactions, alloying and defects weren't searched for. But for their difference, the energies are of the lower of flat and heaped, and a positive binding is a gain.", "known_errors": "This method missed our own marks against measurements. In r²SCAN+rVV10, dimers' binding on metals had a median error of 47% (0.09 eV; always guessing the measured median gives 34%), too strong in 6 of 14, with the right sign in 10 of 11 changes over 0.1 eV. Lone atoms' binding, nearly all on metals, had a median error of 26% (0.53 eV; always guessing the measured median gives 15%), too strong in 21 of 26, with the right sign in 48 of 62 changes over 0.1 eV. Whether the flat cluster of six is the lower gave the observed wetting in 50 of 59 pairs, and wrongly said 'wets' in 9 and 'does not wet' in 0, while guessing that metals alone are wetted gets 50. No nitride, silica or passivated face was among these. A search of twice the effort from another seed, on 25 random pairs of this sort, ended over 0.1 eV lower for 8 of 129 structures and as much higher for 1 (by at most 1.2 eV, or 11% of that one's binding against free atoms). It found 6 forms that the first hadn't, and missed 3. With a denser mesh (and a metal one layer thicker) or a wider sheet, the binding per atom of 12 clusters of four against free atoms moved by at most 0.09 eV (2%). Heaped less flat moved by at most 0.11 eV (10% of its mean size), but for one case whose new search missed the lowest heap, by 2.0 eV.", "note": "Its flat form's atoms differ in height by 2.0 Å, so that form isn't a level layer.", "energies_eV": {"heaped less flat, for the whole cluster (positive if flat is lower)": {"r²SCAN+rVV10": -0.99, "PBEsol": -1.03, "rev-vdW-DF2": -0.89}, "binding per atom, against lone adatoms": {"r²SCAN+rVV10": 2.06, "PBEsol": 2.46, "rev-vdW-DF2": 2.2}, "binding of the last atom, against a lone adatom": {"r²SCAN+rVV10": 1.5, "PBEsol": 1.78, "rev-vdW-DF2": 1.61}, "binding per atom, against free atoms": {"r²SCAN+rVV10": 2.25, "PBEsol": 2.5, "rev-vdW-DF2": 2.39}, "binding against two clusters, of 3 and 2 atoms": {"r²SCAN+rVV10": 2.33, "PBEsol": 2.52, "rev-vdW-DF2": 2.12}}, "agreement_on_the_sign": {"heaped less flat, for the whole cluster (positive if flat is lower)": "all 3 methods agree", "binding per atom, against lone adatoms": "all 3 methods agree"}, "structures_in_r²SCAN+rVV10": {"surface_cell_ang": [[12.86, 0.0], [-2.05, 12.69]], "flat": {"shape": "planar", "raised_atoms": 0, "distances_between_neighbours_ang": [2.67, 2.68, 2.72, 2.73, 2.78], "each_atom's_nearest_in_the_slab_ang": ["H 3.21", "H 3.19", "H 3.29", "H 3.15, H 3.39", "H 3.32"], "heights_over_the_clean_slab's_highest_atom_but_H_ang": [3.48, 2.12, 1.91, 2.99, 1.47], "largest_move_of_a_slab_atom_but_H_ang": 0.33, "bader_charge_e": 0.13, "atoms'_Hirshfeld_moments_muB": [0.5, -0.1, 0.3, 0.0, 0.4], "moment_of_the_cell_muB": 1.0, "highest_filled_and_lowest_empty_level_on_the_mesh_from_the_vacuum_eV": [-5.69, -4.95], "binding_within_the_cluster_lifted_off_and_frozen_eV": 9.5, "binding_of_that_frozen_cluster_to_the_slab_eV": 0.77, "distance_to_its_periodic_image_ang": 8.6, "atoms_from_its_middle_ang": ["Sb 0.16 1.86 1.08", "Sb -2.10 1.17 -0.27", "Sb 1.16 -1.92 -0.48", "Sb 2.30 0.24 0.59", "Sb -1.52 -1.36 -0.92"], "nearest_slab_atoms_ang": ["H 0.60 0.96 -1.97", "H 4.09 0.62 -2.27", "O 0.31 -3.15 -3.71", "H -4.69 -2.57 -2.22", "O -3.40 0.02 -3.71"]}, "heaped": {"shape": "three-dimensional", "raised_atoms": 1, "distances_between_neighbours_ang": [2.8, 2.84, 2.85, 2.86, 2.87, 2.88, 2.89], "each_atom's_nearest_in_the_slab_ang": ["H 3.22", "H 2.90", "H 3.44", "H 3.03", "H 4.82"], "heights_over_the_clean_slab's_highest_atom_but_H_ang": [3.61, 2.15, 1.46, 1.83, 4.02], "largest_move_of_a_slab_atom_but_H_ang": 0.36, "bader_charge_e": 0.12, "atoms'_Hirshfeld_moments_muB": [0.0, 0.7, 0.0, 0.1, 0.1], "moment_of_the_cell_muB": 1.0, "highest_filled_and_lowest_empty_level_on_the_mesh_from_the_vacuum_eV": [-4.93, -3.68], "binding_within_the_cluster_lifted_off_and_frozen_eV": 10.58, "binding_of_that_frozen_cluster_to_the_slab_eV": 0.68, "distance_to_its_periodic_image_ang": 9.6, "atoms_from_its_middle_ang": ["Sb 1.02 1.23 1.00", "Sb -1.33 1.93 -0.46", "Sb -1.24 -0.82 -1.16", "Sb 1.62 -0.96 -0.78", "Sb -0.07 -1.38 1.41"], "nearest_slab_atoms_ang": ["H 0.98 1.64 -2.20"]}}, "lone_adatom": {"binding_against_the_free_atom_eV": {"r²SCAN+rVV10": 0.19, "PBEsol": 0.04, "rev-vdW-DF2": 0.19}, "in_r²SCAN+rVV10": {"each_atom's_nearest_in_the_slab_ang": ["H 3.45"], "heights_over_the_clean_slab's_highest_atom_but_H_ang": [1.59], "largest_move_of_a_slab_atom_but_H_ang": 0.09, "bader_charge_e": 0.05, "atoms'_Hirshfeld_moments_muB": [2.8], "moment_of_the_cell_muB": 3.0, "highest_filled_and_lowest_empty_level_on_the_mesh_from_the_vacuum_eV": [-5.66, -3.09]}}, "free_atom's_unpaired_electrons": {"r²SCAN+rVV10": 3.0, "PBEsol": 3.0, "rev-vdW-DF2": 3.0, "HSE06+D3(BJ)": 3.0}, "clean_slab_in_r²SCAN+rVV10": {"band_edges_from_the_vacuum_on_a_2x2_mesh_through_Gamma_eV": [-8.31, -1.59]}, "other_runs": "Those of the lone adatom, the clean slab and the other references are in this pair's record of two atoms, and each smaller cluster's in its own.", "run_times": ["relaxations with a learned potential, and not DFT, 4 runs (117 atoms): 1 to 43 s each on one shared H100.", "search for a cluster's structures on the learned potential PET-MAD-S v1.6.0 (117 atoms): 1,543 s on 8 vCPUs (AMD EPYC).", "search for a cluster's structures on the learned potential PET-OMat-S v1.0.0 (117 atoms): 1,592 s on 8 vCPUs (AMD EPYC).", "r²SCAN+rVV10 points of a first look at a cluster (first steps chosen on PET-MAD-S v1.6.0, corrected to them), in the DFT code, 9 runs (117 atoms): 105 to 410 s each on 8 vCPUs (AMD EPYC, AMD EPYC 9755, Intel Xeon).", "r²SCAN+rVV10 points of a first look at a cluster (first steps chosen on PET-OMat-S v1.0.0, corrected to them), in the DFT code, 6 runs (117 atoms): 91 to 376 s each on 8 vCPUs (AMD EPYC, Intel Xeon).", "r²SCAN+rVV10 points of a first look at a cluster, in the DFT code, 4 runs (117 atoms): 86 to 142 s each on 8 vCPUs (AMD EPYC).", "r²SCAN+rVV10 points that relax a cluster (first steps chosen on PET-MAD-S v1.6.0, corrected to them), in the DFT code, 4 runs (117 atoms): 76 to 383 s each on 8 vCPUs (AMD EPYC, AMD EPYC 9755, Intel Xeon).", "r²SCAN+rVV10 points that relax a cluster, in the DFT code, 3 runs (117 atoms): 113 to 309 s each on 8 vCPUs (AMD EPYC, Intel Xeon).", "r²SCAN+rVV10 points that relax a cluster (first steps chosen on PET-OMat-S v1.0.0, corrected to them), in the DFT code (117 atoms): 539 s on 8 vCPUs (Intel Xeon).", "r²SCAN+rVV10 points that relax a cluster, with the search for lower states (first steps chosen on PET-MAD-S v1.6.0, corrected to them), in the DFT code, 2 runs (117 atoms): 632 to 957 s each on 16 vCPUs (AMD EPYC, AMD EPYC 9755).", "r²SCAN+rVV10 points that relax a cluster, with the search for lower states, in the DFT code, 2 runs (117 atoms): 196 to 282 s each on 16 vCPUs (AMD EPYC 9R45, Intel Xeon 6975P-C).", "PBEsol points that relax a cluster, with the search for lower states (first steps chosen on PET-MAD-S v1.6.0, corrected to them), in the DFT code (117 atoms): 275 s on 16 vCPUs (Intel Xeon).", "rev-vdW-DF2 points that relax a cluster, with the search for lower states (first steps chosen on PET-MAD-S v1.6.0, corrected to them), in the DFT code (117 atoms): 250 s on 16 vCPUs (Intel Xeon).", "r²SCAN+rVV10 single points of a cluster lifted off its slab, with the search for lower states, in the DFT code, 2 runs (5 atoms): 115 to 116 s each on 8 vCPUs (AMD EPYC 9755).", "PBEsol points that relax a cluster, with the search for lower states, in the DFT code (117 atoms): 725 s on 16 vCPUs (Intel Xeon).", "rev-vdW-DF2 points that relax a cluster, with the search for lower states, in the DFT code (117 atoms): 297 s on 16 vCPUs (Intel Xeon 6975P-C)."]}